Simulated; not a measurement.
{"property": "how strain changes a point defect's energies", "host": "bixbyite In2O3", "formula": "In2O3", "defect": "an interstitial O", "symbol": "O_i", "method": "Plane-wave PAW DFT, in a supercell of 160 sites with one k-point away from Γ, Gaussian smearing of 0.01 eV and no symmetry, at 0 K and without vibrations, dispersion or spin–orbit coupling. Each charge starts from its own lowest site, structure and spin, which a search of many sites, rebonded shapes and random moves had found in r²SCAN and HSE06, without strain and with an older build. HSE06 relaxed the atoms to 0.005 eV/Å without strain, and to 0.01 at each strain of the series. DD-r²SCAN and r²SCAN each moved the atoms again, without strain. Each method has its own lattice and elastic constants, and its cutoff's middle is 510 eV in HSE06, 570 eV in DD-r²SCAN and 570 eV in r²SCAN. DD-r²SCAN is a dielectric-dependent global hybrid on r²SCAN, whose 23.2% of exact exchange is the inverse of r²SCAN's optical permittivity. Each relaxed cell was searched for lower electronic states, with an open shell's net spin held. A strained one starts from the unstrained structure and magnetic order, so another form may come lower under strain. Dipoles come from the stress less the perfect supercell's, averaged over the defect's own symmetry. Charged formation energies have Kumagai and Oba's correction, with r²SCAN's static permittivity and its slope in the strain. Their dipoles take the band edge's own slope, in place of the program's estimated offset.", "known_error": "Against measurements, and as a share of their mean size, HSE06 missed the volumes of 12 dopants in Si, Ge, GaAs and diamond by 20% on average, the pressure shifts of 16 levels in Si, Ge, GaAs and InP by 19%, and the traceless dipoles of 6 defects in Si and diamond by 26%, with every clear sign right. Most of those levels' shifts are largely the band's own. No other host was checked, and so no oxide or nitride.", "definitions": "Strain and stress are positive in tension. The conventional cell's a lies along x and its b in the plane of x and y, and tensors are listed as xx, yy, zz, yz, xz and xy. The elastic dipole is minus the formation energy's slope in the strain, with the atoms' chemical potentials fixed. The relaxation volume is that energy's slope in the pressure, where 1 Å³ is 6.24 meV/GPa. It's the crystal's change of volume at a fixed number of sites. An atom's listed neighbours are only its nearest, and may leave out bonds that are over about a tenth longer. A charged defect's values depend on where its electrons go, and have the Fermi level tied to the valence band's top unless they name the conduction band. Where a strain splits either edge, dipoles and slopes take its mean, while the series takes the highest valence state and the lowest conduction one. Under biaxial strain the crystal is a film on the named plane with a free face, and under uniaxial stress a bar along the named direction with free sides, both by linear elasticity. Slopes are for the printed orientation under each equivalent plane or direction. The series takes at each sign the one that lowers the energy most, as if the defect could turn. Each charge is oriented and turned by itself, so the difference of two charges' printed slopes needn't be a level's. The values hold only for the printed form and its copies under the host's symmetry. Any form on an unlike site or along an unlike bond wasn't strained, though it can lie close in energy and have slopes of the other sign.", "notes": ["By the search it can also take the charge -2, at which it wasn't strained.", "All the methods share a supercell and k-point that needn't have the host's symmetry. Where an unpaired electron has nearly equal orbitals to choose from, that can pick one or turn the dipole."], "host_crystal": {"space_group": "Ia-3", "a_b_c_Å": {"HSE06": [10.139, 10.139, 10.139], "DD-r²SCAN": [10.079, 10.079, 10.079], "r²SCAN": [10.157, 10.157, 10.157]}, "volume_per_atom_Å3": {"HSE06": 13.03, "DD-r²SCAN": 12.8, "r²SCAN": 13.1}, "bulk_modulus_GPa": {"HSE06": 171, "DD-r²SCAN": 186, "r²SCAN": 169}, "elastic_constants_in_HSE06_GPa": {"C11": 260, "C12": 127, "C44": 67}, "band_gap_eV": {"HSE06": 2.64, "DD-r²SCAN": 3.67, "r²SCAN": 1.67}, "gap_under_pressure_meV_per_GPa": {"HSE06": 37.1, "DD-r²SCAN": 35.6, "r²SCAN": 33.7}, "dipole_to_add_per_unit_charge_for_the_conduction_band_in_HSE06_eV": [6.3, 6.3, 6.3, 0.0, 0.0, 0.0]}, "states": [{"charge": 2, "net_spin_μB": 0, "structure_in_HSE06": {"point_group_within_0.1_Å": "1", "in_words": "One O has 1 O at 1.40 Å and 2 In at 2.20 to 2.23 Å, and lies 0.60 Å from a site of O, which in the perfect crystal has 4 neighbours at a mean 2.18 Å. One O lies between the sites, with 2 O at 1.40 to 1.41 Å. The host's other largest moves are O by 0.53 Å and In by 0.37 Å.", "nearest_atoms_Å": ["O -0.58 0.39 0.07", "O 0.58 -0.39 -0.07", "O 1.33 0.17 -1.12", "In 0.54 2.19 -0.52", "In -2.12 -1.19 -0.23"]}, "Bader_charges_and_volumes_in_HSE06": "O -0.67 e and 11.3 Å³; O -0.19 e and 8.4 Å³; the perfect host's In +1.97 e and 12.1 Å³; the perfect host's O -1.32 e and 13.6 Å³", "elastic_dipole_eV": {"HSE06": [12.3, 16.1, 8.4, -2.8, 1.8, -0.9], "DD-r²SCAN": [12.6, 16.4, 8.6, -2.9, 2.0, -0.9], "r²SCAN": [12.1, 15.8, 8.6, -2.7, 1.7, -0.8]}, "relaxation_volume_Å3": {"HSE06": 11.5, "DD-r²SCAN": 10.8, "r²SCAN": 11.6}, "relaxation_volume_with_the_Fermi_level_at_the_conduction_band_Å3": {"HSE06": 23.4, "DD-r²SCAN": 22.2, "r²SCAN": 22.4}, "slopes_of_the_formation_energy": {"meV_per_%_of_biaxial_strain": {"(0 0 1)": {"HSE06": -201, "DD-r²SCAN": -203, "r²SCAN": -193}, "(0 1 0)": {"HSE06": -50, "DD-r²SCAN": -46, "r²SCAN": -49}, "(1 0 0)": {"HSE06": -126, "DD-r²SCAN": -123, "r²SCAN": -123}}, "meV_per_%_of_strain_under_uniaxial_stress": {"[1 1 0]": {"HSE06": -56, "DD-r²SCAN": -58, "r²SCAN": -55}, "[1 -1 0], [0 1 -1]": {"HSE06": -80, "DD-r²SCAN": -82, "r²SCAN": -77}, "[1 0 -1]": {"HSE06": 7, "DD-r²SCAN": 10, "r²SCAN": 6}, "[1 0 1]": {"HSE06": -41, "DD-r²SCAN": -42, "r²SCAN": -39}, "[0 1 1]": {"HSE06": -5, "DD-r²SCAN": -4, "r²SCAN": -6}}}}, {"charge": 1, "net_spin_μB": 1, "structure_in_HSE06": {"point_group_within_0.04_Å": "1", "in_words": "One O lies between the sites, with 1 O at 1.31 Å and 1 In at 2.17 Å. The host's other largest moves are O by 0.54 Å and In by 0.37 Å. The largest moments, in μB, are 0.52 on O and 0.38 on O.", "nearest_atoms_Å": ["O 0.00 0.00 0.00", "O -1.03 0.80 -0.13", "In -0.02 -1.53 1.54"]}, "Bader_charges_and_volumes_in_HSE06": "O -0.36 e and 10.4 Å³", "elastic_dipole_eV": {"HSE06": [9.5, 9.6, 12.4, -2.5, -2.2, 0.5], "DD-r²SCAN": [9.8, 9.8, 12.7, -2.7, -2.3, 0.5], "r²SCAN": [9.2, 8.4, 12.0, -2.3, -2.1, 0.1]}, "relaxation_volume_Å3": {"HSE06": 9.8, "DD-r²SCAN": 9.3, "r²SCAN": 9.3}, "relaxation_volume_with_the_Fermi_level_at_the_conduction_band_Å3": {"HSE06": 15.8, "DD-r²SCAN": 15.0, "r²SCAN": 14.7}, "slopes_of_the_formation_energy": {"meV_per_%_of_biaxial_strain": {"(0 0 1)": {"HSE06": -69, "DD-r²SCAN": -68, "r²SCAN": -55}, "(0 1 0)": {"HSE06": -126, "DD-r²SCAN": -125, "r²SCAN": -128}, "(1 0 0)": {"HSE06": -127, "DD-r²SCAN": -126, "r²SCAN": -112}}, "meV_per_%_of_strain_under_uniaxial_stress": {"[1 1 0]": {"HSE06": -30, "DD-r²SCAN": -30, "r²SCAN": -21}, "[1 -1 0]": {"HSE06": -17, "DD-r²SCAN": -17, "r²SCAN": -17}, "[1 0 -1]": {"HSE06": -71, "DD-r²SCAN": -73, "r²SCAN": -71}, "[1 0 1]": {"HSE06": -13, "DD-r²SCAN": -13, "r²SCAN": -17}, "[0 1 -1]": {"HSE06": -76, "DD-r²SCAN": -79, "r²SCAN": -68}, "[0 1 1]": {"HSE06": -10, "DD-r²SCAN": -8, "r²SCAN": -8}}}}, {"charge": 0, "net_spin_μB": 0, "structure_in_HSE06": {"point_group_within_0.1_Å": "1", "in_words": "One O lies between the sites, with 1 O at 1.46 Å and 2 In at 2.08 to 2.16 Å. The host's other largest moves are O by 0.51 Å.", "nearest_atoms_Å": ["O 0.00 0.00 0.00", "O -1.26 0.70 -0.16", "In -0.09 -1.40 1.54", "In 0.26 1.37 -1.65"]}, "Bader_charges_and_volumes_in_HSE06": "O -0.71 e and 11.2 Å³", "elastic_dipole_eV": {"HSE06": [7.9, 8.4, 10.1, -2.1, -2.0, 0.0], "DD-r²SCAN": [7.9, 8.8, 10.5, -2.5, -2.1, 0.0], "r²SCAN": [7.3, 8.1, 9.9, -2.3, -2.0, 0.1]}, "relaxation_volume_Å3": {"HSE06": 8.2, "DD-r²SCAN": 7.8, "r²SCAN": 8.0}, "slopes_of_the_formation_energy": {"meV_per_%_of_biaxial_strain": {"(0 0 1)": {"HSE06": -65, "DD-r²SCAN": -61, "r²SCAN": -55}, "(0 1 0)": {"HSE06": -98, "DD-r²SCAN": -95, "r²SCAN": -90}, "(1 0 0)": {"HSE06": -108, "DD-r²SCAN": -113, "r²SCAN": -107}}, "meV_per_%_of_strain_under_uniaxial_stress": {"[1 1 0], [1 -1 0]": {"HSE06": -22, "DD-r²SCAN": -21, "r²SCAN": -19}, "[1 0 -1]": {"HSE06": -59, "DD-r²SCAN": -60, "r²SCAN": -57}, "[1 0 1], [0 1 1]": {"HSE06": -8, "DD-r²SCAN": -6, "r²SCAN": -6}, "[0 1 -1]": {"HSE06": -65, "DD-r²SCAN": -71, "r²SCAN": -66}}}}], "levels": [{"transition": "(+2/+1)", "notes": ["In r²SCAN it lies outside the gap."], "above_the_valence_band_eV": {"HSE06": 0.66, "DD-r²SCAN": 0.91, "r²SCAN": -0.26}, "growth_of_its_distance_from_the_valence_band_meV_per_GPa": {"HSE06": -11, "DD-r²SCAN": -10, "r²SCAN": -14}, "growth_of_its_distance_from_the_conduction_band_meV_per_GPa": {"HSE06": 48, "DD-r²SCAN": 45, "r²SCAN": 48}}, {"transition": "(+1/0)", "above_the_valence_band_eV": {"HSE06": 1.03, "DD-r²SCAN": 1.43, "r²SCAN": 0.33}, "growth_of_its_distance_from_the_valence_band_meV_per_GPa": {"HSE06": -10, "DD-r²SCAN": -9, "r²SCAN": -9}, "growth_of_its_distance_from_the_conduction_band_meV_per_GPa": {"HSE06": 47, "DD-r²SCAN": 45, "r²SCAN": 42}}], "agreement_of_the_methods": "Each of the defect's volumes and slopes has 3 methods. Of the 31 that aren't close to zero, they agree on every sign, and their range is a median 7% of the largest size. They agree on the order of the charges' volumes. With r²SCAN in a supercell of 320 sites with its own shape and k-point, the relaxation volume of the charge +2 is 11.4 Å³ against 11.6, which differs by 1% of the host's volume per atom. Its dipole's components change by up to 0.2 eV and its principal values by 0.2, of at most 17.1. With r²SCAN in a supercell of 320 sites with its own shape and k-point, the relaxation volume of the charge +1 is 9.2 Å³ against 9.3, which differs by 1% of the host's volume per atom. Its dipole's components change by up to 0.2 eV and its principal values by 0.3, of at most 13.9. With r²SCAN in a supercell of 320 sites with its own shape and k-point, the relaxation volume of the charge 0 is 7.9 Å³ against 8.0, which differs by 0% of the host's volume per atom. Its dipole's components change by up to 0.1 eV and its principal values by 0.2, of at most 12.1.", "series_in_HSE06": {"hydrostatic_pressure": {"volume_change_%": [-1.5, 0.0, 1.5], "pressure_GPa": [2.66, 0.0, -2.47], "band_gap_eV": [2.734, 2.637, 2.543], "charge_+2": {"change_in_formation_energy_meV": [186, 0, -182], "the_same_at_the_conduction_band_meV": [379, 0, -371], "mean_distance_from_O_to_its_1_nearest_O_Å": [1.401, 1.402, 1.403], "mean_distance_from_O_to_its_2_nearest_O_Å": [1.407, 1.408, 1.409]}, "charge_+1": {"change_in_formation_energy_meV": [159, 0, -155], "the_same_at_the_conduction_band_meV": [255, 0, -249], "mean_distance_from_O_to_its_1_nearest_O_Å": [1.308, 1.308, 1.308]}, "charge_0": {"change_in_formation_energy_meV": [134, 0, -130], "mean_distance_from_O_to_its_1_nearest_O_Å": [1.455, 1.455, 1.455]}, "(+2/+1)_above_the_valence_band_eV": [0.632, 0.66, 0.687], "(+1/0)_above_the_valence_band_eV": [1.003, 1.028, 1.052]}, "biaxial_strain_on_(0 0 1)_unless_another_is_named": {"strain_%": [-2.0, -1.0, 0.0, 1.0, 2.0], "stress_GPa": [-5.54, -2.7, 0.0, 2.56, 4.99], "volume_change_per_unit_strain": 1.02, "band_gap_eV": [2.72, 2.685, 2.637, 2.558, 2.467], "rise_of_the_valence_top_beyond_its_mean_slope_meV": [38, 15, 0, 13, 33], "charge_+2": {"plane": ["(0 1 0)", "(0 1 0)", null, "(0 0 1)", "(0 0 1)"], "change_in_formation_energy_meV": [165, 78, 0, -178, -346], "the_same_at_the_conduction_band_meV": [330, 173, 0, -337, -687], "mean_distance_from_O_to_its_1_nearest_O_Å": [1.399, 1.401, 1.402, 1.403, 1.404], "mean_distance_from_O_to_its_2_nearest_O_Å": [1.406, 1.407, 1.408, 1.409, 1.409]}, "charge_+1": {"plane": ["(0 0 1)", "(0 0 1)", null, "(1 0 0)", "(1 0 0)"], "change_in_formation_energy_meV": [170, 83, 0, -115, -226], "the_same_at_the_conduction_band_meV": [252, 131, 0, -194, -396], "mean_distance_from_O_to_its_1_nearest_O_Å": [1.311, 1.309, 1.308, 1.309, 1.309]}, "charge_0": {"plane": ["(0 0 1)", "(0 0 1)", null, "(1 0 0)", "(1 0 0)"], "change_in_formation_energy_meV": [127, 64, 0, -107, -211], "mean_distance_from_O_to_its_1_nearest_O_Å": [1.458, 1.457, 1.455, 1.458, 1.461]}, "(+2/+1)_above_the_valence_band_eV": [0.664, 0.665, 0.66, 0.723, 0.78], "(+1/0)_above_the_valence_band_eV": [0.985, 1.008, 1.028, 1.036, 1.042]}, "uniaxial_stress_along_[1 1 0]_unless_another_is_named": {"strain_%": [-1.0, 0.0, 1.0], "stress_GPa": [-1.81, 0.0, 1.74], "volume_change_per_unit_strain": 0.35, "band_gap_eV": [2.654, 2.637, 2.612], "rise_of_the_valence_top_beyond_its_mean_slope_meV": [5, 0, 3], "charge_+2": {"direction": ["[1 0 -1]", null, "[1 -1 0]"], "change_in_formation_energy_meV": [4, 0, -74], "the_same_at_the_conduction_band_meV": [37, 0, -125], "mean_distance_from_O_to_its_1_nearest_O_Å": [1.401, 1.402, 1.403], "mean_distance_from_O_to_its_2_nearest_O_Å": [1.407, 1.408, 1.408]}, "charge_+1": {"direction": ["[0 1 1]", null, "[0 1 -1]"], "change_in_formation_energy_meV": [14, 0, -72], "the_same_at_the_conduction_band_meV": [31, 0, -97], "mean_distance_from_O_to_its_1_nearest_O_Å": [1.309, 1.308, 1.309]}, "charge_0": {"direction": ["[1 0 1]", null, "[0 1 -1]"], "change_in_formation_energy_meV": [8, 0, -63], "mean_distance_from_O_to_its_1_nearest_O_Å": [1.456, 1.455, 1.457]}, "(+2/+1)_above_the_valence_band_eV": [0.67, 0.66, 0.662], "(+1/0)_above_the_valence_band_eV": [1.021, 1.028, 1.036]}}, "run_times": ["HSE06 relaxation and search for lower states of the perfect supercell, in the DFT code (160 atoms): 33 s on one H200.", "HSE06 relaxation and search for lower states, in the DFT code, 3 runs (161 atoms): 31 to 47 s each on one H200.", "HSE06 relaxations and searches for lower states under strain of the perfect supercell, in the DFT code (160 atoms): 53 s on one H100.", "HSE06 relaxations and searches for lower states under strain of the perfect supercell, in the DFT code, 8 runs (160 atoms): 51 to 116 s each on one H200.", "HSE06 relaxations and searches for lower states under strain, in the DFT code, 3 runs (161 atoms): 206 to 250 s each on one H200.", "DD-r²SCAN relaxation and search for lower states of the perfect supercell, in the DFT code (160 atoms): 50 s on one H100.", "DD-r²SCAN relaxation and search for lower states, in the DFT code, 3 runs (161 atoms): 49 to 60 s each on one H200.", "r²SCAN relaxation and search for lower states of the perfect supercell, in the DFT code (160 atoms): 91 s on 16 vCPUs (AMD EPYC).", "r²SCAN relaxation and search for lower states, in the DFT code, 3 runs (161 atoms): 89 to 177 s each on 16 vCPUs (AMD EPYC).", "r²SCAN relaxation and search for lower states of the perfect supercell, in the DFT code (320 atoms): 184 s on 32 vCPUs (AMD EPYC).", "r²SCAN relaxation and search for lower states, in the DFT code, 3 runs (321 atoms): 291 to 401 s each on 32 vCPUs (AMD EPYC)."]}